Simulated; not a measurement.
{"material": "P4/mmm BaNb₄O₆(001) on P-4m2 AlGaAs₂(100) [zincblende (110)]", "family": "metals on semiconductors and insulators", "design": {"substrate": "AlGaAs2", "film": "BaNb4O6", "fit": 1}, "method": "One abrupt interface between two stoichiometric slabs in vacuum, at 0 K, with the film strained to the substrate. Indices are on the axes of each space group's standard setting. Each crystal was relaxed beforehand in r²SCAN+rVV10 in VASP. The learned potential PET-MAD ranked its faces and endings, and with D3 chose the arrangement, and but for magnetic metals and some other magnets set the film's thinning and inner displacements and each slab's far face, which DFT holds as they are. r²SCAN+rVV10 in our DFT code (PAW, 480 eV, dipole correction) relaxed up to 6 Å on each side of the interface, and the same atoms of each slab alone, for up to three pairs of endings. The values are those of the pair with the highest work of separation less the cost of its two cuts, which is the potential's less what the bare slabs gain in DFT. Band edges are those of the unstrained bulk crystals in HSE06, plus any spin–orbit shift from r²SCAN in VASP, lined up by the atoms' potentials in each slab's middle, and followed to the interface along any field there.", "check_against_measurements": {"summary": "The barriers were compared with published measurements on 249 pairs, whatever face was measured and with a pair's two barriers related by its measured gap, and were 0.45 eV off for electrons and 0.53 for holes (root mean square), with the largest misses on wide gaps. Their differences between two substrates under one metal beat predicting none, though for electrons only narrowly without the gaps of over 5 eV, but those between two metals on one substrate didn't: they were 0.44 eV off against 0.38, though 70% of those measured at 0.2 eV or more had the right sign. The works were compared with those of 62 pairs, mostly from liquid drops on ceramics or glass and then raised by 28% (the median by which the solid metals' calculated surface energies exceed their liquids' measured surface tensions), and were 0.76 J/m² too high on average, most of all on nitrides, SiC and diamond, and their differences were worse than predicting none (1.04 against 0.54 J/m²). The dipole is unchecked. Where two metals' barriers were calculated to differ by 0.65 eV or more, the measured difference was typically a third of that, so a ranking of metals is the calculation's, and may not hold in real contacts. The 25 electron barriers that were calculated at 0.6 eV or less, with 1.5 eV or more for holes, were 0.5 eV too low on average. About a fifth of the library was added after this comparison: most of its magnets, ordered alloys and semimetals, every crystal of over 24 atoms, and those with Pr, Nd or a noble gas. Eleven electron barriers with those metals, seven of them Cr's, were then 0.77 eV off, or 0.43 without Cr on BN, which was 2.2 eV too low. Three more were stopped unfinished.", "properties": {"electron barrier": {"bar": "missed, with an error in a change of substrate of 0.63 eV, against a bar of 0.40 and 1.31 for predicting no change", "least_change_taken_as_resolved": "0.65 eV"}, "hole barrier": {"bar": "missed, with an error in a change of substrate of 0.80 eV, against a bar of 0.40 and 1.71 for predicting no change", "least_change_taken_as_resolved": "0.8 eV"}}, "failed": {"a barrier's change between two metals on one substrate": "an error of 0.44 eV, against a bar of 0.40 and 0.38 for predicting no change", "work of separation": "an error in a change of 1.04 J/m², against a bar of 0.45 and 0.54 for predicting no change"}}, "known_limit": "Against measurements of liquid metals on crystals with a gap, this method's works of separation did worse than predicting no change. They are those of ideal, clean faces, and can be many times the measured ones, above all on diamond, SiC and nitrides.", "warnings": ["Under this face, AlGaAs₂'s ordered cell has planes with unlike shares of Ga and Al, where a random alloy's are alike. So its bare levels and the values belong to this ordering and ending, and needn't be the alloy's.", "AlGaAs₂ is a small ordered cell, which stands for a crystal whose mixed atoms are usually disordered. Its gap and band edges may differ from a random one's by a few tenths of an eV.", "Nothing tests how far the two crystals would react in time, or whether this interface could be grown. Other faces, endings or oxygen contents can give very different values."], "substrate": {"formula": "AlGaAs2", "space_group": "P-4m2", "lattice_lengths_A": [3.996, 3.996, 5.672], "face": "(100)", "cells_in_the_ending": 1, "outer_planes_before_relaxing": "GaAs, AlAs at 2.0 Å", "on_the_relaxed_bare_face": "each element's outermost atom lies at a depth of 0.0 Å for As, 0.7 Å for Ga and 2.1 Å for Al", "hse06_gap_eV": 1.75, "r2scan_rvv10_gap_without_spin_orbit_coupling_eV": 1.46, "spin_orbit_coupling_included": true, "bare_ionisation_energy_eV": 5.51, "bare_electron_affinity_eV": 3.76}, "film": {"formula": "BaNb4O6", "space_group": "P4/mmm", "lattice_lengths_A": [4.181, 4.181, 8.195], "face": "(001)", "cells_in_the_ending": 1, "outer_planes_before_relaxing": "NbO₂, Nb₂O at 2.1 Å", "on_the_relaxed_bare_face": "each element's outermost atom lies at a depth of 0.0 Å for O, 0.1 Å for Nb and 6.2 Å for Ba", "note": "The lattice lengths are the unstrained crystal's, and the bare levels the strained film's.", "bare_work_function_eV": 3.0}, "fit": "4 cells of BaNb₄O₆(001) on 3 of AlGaAs₂(100), with [110] along [001], in 68.0 Å² and 160 atoms; the film is strained by +1.4% and −4.1% in the plane and +1.2% along its normal", "values": {"electron_barrier_eV": 1.14, "hole_barrier_eV": 0.61, "work_of_separation_J_per_m2": 0.75, "shortest_distance_across_A": 2.75, "interface_dipole_eV": -1.91}, "standard_errors": {"work_of_separation_J_per_m2": 0.06, "electron_barrier_eV": 0.37, "hole_barrier_eV": 0.37, "interface_dipole_eV": 0.6, "shortest_distance_across_A": 0.41}, "definitions": {"electron_barrier_eV": "The substrate's conduction edge less the Fermi level.", "hole_barrier_eV": "The Fermi level less the substrate's valence edge.", "work_of_separation_J_per_m2": "The energy to part the interface into two relaxed slabs, with the film still strained.", "shortest_distance_across_A": "The shortest distance between an atom of the substrate and one of the film.", "interface_dipole_eV": "How far joining raises the film's levels against the substrate's, from where a common vacuum level puts them.", "standard_errors": "Rough allowances for tied endings, a field in a slab, charge in r²SCAN's bands or a semimetal's gap on the k-mesh. They aren't statistical, and leave out the method's own error."}, "search": ["the learned potential PET-MAD, with D3's dispersion, relaxed 32 placings of 4 pairs of endings, and has a work of separation of 0.68 J/m² for this one", "AlGaAs₂ ends, before relaxing and in one cell of its face, in GaAs, AlAs at 2.0 Å", "BaNb₄O₆ ends, before relaxing and in one cell of its face, in NbO₂, Nb₂O at 2.1 Å", "AlGaAs₂'s indices are on its ordered cell's axes, and its (100) is the (110) face of its parent zincblende"], "other_endings": ["in the same DFT with AlGaAs₂ ending in AlAs, GaAs at 2.0 Å, which ranks 0.02 J/m² behind: electron barrier 1.34 eV, hole barrier 0.41 eV, dipole −2.01 eV and work of separation 0.73 J/m², with a bare ionisation energy of 5.41 eV for AlGaAs₂ and O–Al nearest across (its joined cell's furthest atom, of As, moved 0.38 Å)", "in the same DFT with BaNb₄O₆ ending in BaO, NbO₂ at 2.0 Å, which ranks 0.13 J/m² behind: electron barrier 0.39 eV, hole barrier 1.36 eV, dipole −3.11 eV and work of separation 0.63 J/m², with a bare work function of 1.05 eV for BaNb₄O₆ and Ba–As nearest across (its joined cell's furthest atom, of Ga, moved 0.86 Å)", "another pair of endings ties with the first, in this ranking or in the potential's alone, so its values could have come first"], "bonding": "shortest distance across 2.75 Å (Nb–Ga, the film's atom first); contacts within 1.17 times their covalent radii and 0.7 Å of both atoms' shortest: Nb–Ga 1.5 per nm² at 2.75 Å, Nb–As 2.9 per nm² at 2.78 Å", "structure": {"cell_A": [[0.0, 5.672, 0.0], [-11.988, 0.0, 0.0], [0.0, 0.0, 53.76]], "symbols": "Al As Ga As Al As Ga As Al As Ga As Al As Ga As Al As Ga As Al As Ga As Al As Ga As Al As Ga As Al As Ga As Al As Ga As Al As Ga As Al As Ga As Al As Ga As Al As Ga As Al As Ga As Al As Ga As Al As Ga As Al As Ga As Ba O O O Nb Nb Nb O Nb O O Ba O O O Nb Nb Nb O Nb O O Ba O O O Nb Nb Nb O Nb O O Ba O O O Nb Nb Nb O Nb O O Ba O O O Nb Nb Nb O Nb O O Ba O O O Nb Nb Nb O Nb O O Ba O O O Nb Nb Nb O Nb O O Ba O O O Nb Nb Nb O Nb O O", "substrate_atoms": 72, "positions_from_the_learned_potential_A": [[-6.0, 2.43, 7.78], [-8.0, 1.24, 7.13], [-7.99, 0.02, 9.28], [-6.0, 4.26, 9.37], [-6.0, 2.83, 11.37], [-7.99, 1.4, 11.34], [-7.99, 0.0, 13.35], [-5.99, 4.25, 13.35], [-5.99, 2.84, 15.35], [-7.99, 1.42, 15.35], [-7.99, 0.0, 17.35], [-5.99, 4.25, 17.35], [-5.99, 2.84, 19.35], [-7.99, 1.42, 19.35], [-7.99, 0.0, 21.34], [-5.99, 4.25, 21.34], [-5.99, 2.84, 23.34], [-7.99, 1.42, 23.34], [-7.99, 0.0, 25.36], [-6.0, 4.22, 25.37], [-6.03, 2.81, 27.4], [-7.99, 1.36, 27.41], [-8.0, 5.64, 29.47], [-5.93, 4.12, 29.46], [-2.01, 2.43, 7.78], [-4.0, 1.24, 7.13], [-4.0, 0.02, 9.28], [-2.0, 4.26, 9.37], [-2.0, 2.83, 11.37], [-4.0, 1.4, 11.34], [-4.0, 0.0, 13.35], [-2.0, 4.25, 13.35], [-2.0, 2.84, 15.35], [-4.0, 1.42, 15.35], [-4.0, 0.0, 17.35], [-2.0, 4.25, 17.35], [-2.0, 2.84, 19.35], [-4.0, 1.42, 19.35], [-4.0, 0.0, 21.34], [-2.0, 4.25, 21.34], [-2.0, 2.84, 23.34], [-4.0, 1.42, 23.34], [-4.0, 5.65, 25.31], [-1.99, 4.24, 25.33], [-2.0, 2.87, 27.37], [-4.0, 1.46, 27.28], [-3.96, 5.29, 28.81], [-1.99, 4.12, 29.51], [-10.0, 2.43, 7.78], [-0.01, 1.24, 7.13], [-0.0, 0.02, 9.28], [-9.99, 4.26, 9.37], [-9.99, 2.83, 11.37], [-0.0, 1.4, 11.34], [0.0, 0.0, 13.35], [-9.99, 4.25, 13.35], [-9.99, 2.84, 15.35], [0.0, 1.42, 15.35], [0.0, 0.0, 17.35], [-9.99, 4.25, 17.35], [-9.99, 2.84, 19.35], [0.0, 1.42, 19.35], [0.0, 0.0, 21.34], [-9.99, 4.25, 21.34], [-9.99, 2.84, 23.34], [0.0, 1.42, 23.34], [-11.97, 5.65, 25.3], [-9.98, 4.22, 25.37], [-9.96, 2.81, 27.4], [-0.0, 1.46, 27.28], [-0.03, 5.3, 28.81], [-10.06, 4.12, 29.46], [-10.99, 0.81, 46.54], [-11.01, 3.64, 46.63], [-9.5, 2.22, 44.65], [-0.51, 2.22, 44.65], [-11.0, 3.64, 44.57], [-9.49, 2.22, 42.51], [-0.5, 2.23, 42.51], [-11.0, 0.8, 42.54], [-10.99, 3.64, 40.47], [-9.5, 2.22, 40.39], [-0.5, 2.22, 40.4], [-10.99, 0.8, 38.37], [-11.0, 3.64, 38.37], [-9.5, 2.22, 36.37], [-0.51, 2.23, 36.33], [-11.0, 3.64, 36.3], [-9.51, 2.24, 34.22], [-0.51, 2.21, 34.16], [-11.0, 0.81, 34.33], [-10.94, 3.64, 32.14], [-9.47, 2.21, 32.14], [-0.49, 2.22, 32.09], [-4.99, 0.81, 46.54], [-5.01, 3.64, 46.63], [-3.5, 2.22, 44.65], [-6.5, 2.22, 44.65], [-5.0, 3.64, 44.57], [-3.5, 2.22, 42.51], [-6.49, 2.23, 42.51], [-5.0, 0.8, 42.54], [-5.0, 3.64, 40.47], [-3.5, 2.22, 40.39], [-6.5, 2.22, 40.4], [-5.0, 0.8, 38.37], [-5.0, 3.64, 38.37], [-3.5, 2.23, 36.33], [-6.49, 2.22, 36.37], [-4.99, 3.64, 36.3], [-3.49, 2.21, 34.16], [-6.47, 2.25, 34.22], [-4.99, 0.81, 34.32], [-5.05, 3.65, 32.14], [-3.52, 2.21, 32.09], [-6.53, 2.22, 32.14], [-2.0, 3.64, 46.54], [-2.02, 0.8, 46.63], [-0.51, 5.06, 44.65], [-3.5, 5.06, 44.65], [-2.0, 0.81, 44.57], [-0.5, 5.05, 42.51], [-3.5, 5.06, 42.51], [-2.01, 3.64, 42.54], [-2.0, 0.8, 40.47], [-0.51, 5.06, 40.39], [-3.5, 5.06, 40.4], [-2.0, 3.64, 38.37], [-2.0, 0.8, 38.37], [-0.51, 5.06, 36.35], [-3.49, 5.06, 36.35], [-2.0, 0.81, 36.29], [-0.51, 5.06, 34.18], [-3.49, 5.07, 34.18], [-2.0, 3.64, 34.29], [-2.0, 0.81, 32.16], [-0.46, 5.08, 32.14], [-3.54, 5.08, 32.14], [-7.99, 3.64, 46.54], [-8.01, 0.8, 46.63], [-6.5, 5.06, 44.65], [-9.5, 5.06, 44.65], [-8.0, 0.81, 44.57], [-6.5, 5.05, 42.51], [-9.49, 5.06, 42.51], [-8.0, 3.64, 42.54], [-8.0, 0.8, 40.47], [-6.5, 5.06, 40.39], [-9.5, 5.06, 40.4], [-8.0, 3.64, 38.37], [-8.0, 0.8, 38.37], [-6.49, 5.06, 36.4], [-9.5, 5.06, 36.39], [-8.0, 0.81, 36.32], [-6.47, 5.04, 34.25], [-9.51, 5.05, 34.25], [-8.0, 3.63, 34.36], [-8.0, 0.82, 32.17], [-6.52, 5.08, 32.23], [-9.48, 5.08, 32.22]], "relaxed_positions_A": [[-6.0, 2.43, 7.78], [-8.0, 1.24, 7.13], [-7.99, 0.02, 9.28], [-6.0, 4.26, 9.37], [-6.0, 2.83, 11.37], [-7.99, 1.4, 11.34], [-7.99, 0.0, 13.35], [-5.99, 4.25, 13.35], [-5.99, 2.84, 15.35], [-7.99, 1.42, 15.35], [-7.99, 0.0, 17.35], [-5.99, 4.25, 17.35], [-5.99, 2.84, 19.35], [-7.99, 1.42, 19.35], [-7.99, 0.0, 21.34], [-5.99, 4.25, 21.34], [-5.99, 2.84, 23.34], [-7.99, 1.42, 23.34], [-7.99, 0.0, 25.36], [-6.0, 4.22, 25.38], [-6.03, 2.8, 27.42], [-7.99, 1.35, 27.42], [-7.99, 5.65, 29.52], [-5.93, 4.14, 29.46], [-2.01, 2.43, 7.78], [-4.0, 1.24, 7.13], [-4.0, 0.02, 9.28], [-2.0, 4.26, 9.37], [-2.0, 2.83, 11.37], [-4.0, 1.4, 11.34], [-4.0, 0.0, 13.35], [-2.0, 4.25, 13.35], [-2.0, 2.84, 15.35], [-4.0, 1.42, 15.35], [-4.0, 0.0, 17.35], [-2.0, 4.25, 17.35], [-2.0, 2.84, 19.35], [-4.0, 1.42, 19.35], [-4.0, 0.0, 21.34], [-2.0, 4.25, 21.34], [-2.0, 2.84, 23.34], [-4.0, 1.42, 23.34], [-4.01, 5.65, 25.3], [-2.0, 4.24, 25.33], [-2.0, 2.87, 27.35], [-3.99, 1.45, 27.28], [-3.95, 5.3, 28.82], [-2.0, 4.09, 29.5], [-10.0, 2.43, 7.78], [-0.01, 1.24, 7.13], [0.0, 0.02, 9.28], [-9.99, 4.26, 9.37], [-9.99, 2.83, 11.37], [-0.0, 1.4, 11.34], [0.0, 0.0, 13.35], [-9.99, 4.25, 13.35], [-9.99, 2.84, 15.35], [0.0, 1.42, 15.35], [0.0, 0.0, 17.35], [-9.99, 4.25, 17.35], [-9.99, 2.84, 19.35], [0.0, 1.42, 19.35], [0.0, 0.0, 21.34], [-9.99, 4.25, 21.34], [-9.99, 2.84, 23.34], [0.0, 1.42, 23.34], [-11.98, 5.65, 25.3], [-9.98, 4.22, 25.38], [-9.95, 2.8, 27.42], [-0.0, 1.45, 27.28], [-0.05, 5.3, 28.82], [-10.05, 4.14, 29.46], [-10.98, 0.86, 46.5], [-11.0, 3.69, 46.59], [-9.49, 2.28, 44.6], [-0.5, 2.28, 44.6], [-10.99, 3.7, 44.52], [-9.49, 2.27, 42.46], [-0.5, 2.28, 42.46], [-10.99, 0.86, 42.49], [-10.99, 3.69, 40.43], [-9.49, 2.28, 40.35], [-0.5, 2.28, 40.35], [-10.99, 0.86, 38.32], [-10.99, 3.69, 38.32], [-9.49, 2.28, 36.33], [-0.51, 2.28, 36.3], [-10.99, 3.7, 36.23], [-9.52, 2.29, 34.2], [-0.52, 2.27, 34.14], [-11.0, 0.86, 34.23], [-10.93, 3.7, 32.07], [-9.47, 2.28, 32.12], [-0.48, 2.28, 32.09], [-4.99, 0.86, 46.5], [-5.01, 3.69, 46.59], [-3.5, 2.28, 44.6], [-6.5, 2.28, 44.6], [-5.0, 3.7, 44.52], [-3.5, 2.27, 42.46], [-6.49, 2.28, 42.46], [-5.0, 0.86, 42.49], [-5.0, 3.69, 40.43], [-3.5, 2.28, 40.35], [-6.5, 2.28, 40.35], [-5.0, 0.86, 38.32], [-5.0, 3.69, 38.32], [-3.49, 2.28, 36.3], [-6.49, 2.28, 36.34], [-4.99, 3.7, 36.23], [-3.48, 2.27, 34.14], [-6.47, 2.29, 34.2], [-4.99, 0.86, 34.23], [-5.06, 3.7, 32.07], [-3.52, 2.28, 32.09], [-6.52, 2.28, 32.12], [-1.99, 3.7, 46.5], [-2.01, 0.85, 46.59], [-0.5, 5.11, 44.6], [-3.5, 5.11, 44.6], [-2.0, 0.86, 44.52], [-0.5, 5.11, 42.46], [-3.49, 5.12, 42.46], [-2.0, 3.69, 42.49], [-2.0, 0.86, 40.43], [-0.5, 5.11, 40.35], [-3.5, 5.11, 40.35], [-2.0, 3.69, 38.32], [-2.0, 0.86, 38.32], [-0.51, 5.11, 36.3], [-3.49, 5.11, 36.3], [-2.0, 0.86, 36.23], [-0.51, 5.12, 34.14], [-3.49, 5.12, 34.14], [-2.0, 3.7, 34.2], [-2.0, 0.87, 32.11], [-0.47, 5.13, 32.1], [-3.53, 5.13, 32.1], [-7.99, 3.7, 46.5], [-8.01, 0.85, 46.59], [-6.5, 5.11, 44.6], [-9.5, 5.11, 44.6], [-8.0, 0.86, 44.52], [-6.49, 5.11, 42.46], [-9.49, 5.12, 42.46], [-8.0, 3.69, 42.49], [-7.99, 0.86, 40.43], [-6.5, 5.11, 40.35], [-9.49, 5.11, 40.35], [-7.99, 3.69, 38.32], [-7.99, 0.86, 38.32], [-6.49, 5.12, 36.34], [-9.5, 5.12, 36.34], [-7.99, 0.87, 36.24], [-6.48, 5.1, 34.2], [-9.5, 5.1, 34.2], [-7.99, 3.69, 34.25], [-7.99, 0.88, 32.11], [-6.52, 5.14, 32.17], [-9.47, 5.14, 32.17]], "largest_force_eV_per_A": 0.058}, "run_times": ["structure search with the learned potential PET-MAD and D3 (160 atoms): 302 s on 16 vCPUs (AMD EPYC).", "r²SCAN+rVV10 potentials and edges of a bulk crystal in our DFT code (4 atoms): 7 s on 16 vCPUs (Intel Xeon).", "HSE06 band edges of a bulk crystal in our DFT code (4 atoms): 9 s on 16 vCPUs (AMD EPYC).", "r²SCAN+rVV10 relaxation of a slab in our DFT code, 7 runs (72 to 160 atoms): 55 to 884 s each on 16 vCPUs (AMD EPYC).", "r²SCAN+rVV10 single point of a slab in our DFT code, 3 runs (160 atoms): 271 to 339 s each on 60 vCPUs (Intel Xeon).", "r²SCAN+rVV10 single point of a slab in our DFT code, 4 runs (72 to 88 atoms): 70 to 160 s each on 16 vCPUs (AMD EPYC)."]}